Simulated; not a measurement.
{"formula": "Ti2GaAl3", "space_group": "Cmmm", "property": "Bader charges", "method": {"name": "r²SCAN, with Bader's analysis of the density", "program": "our DFT code", "known_error": "In our tests on over 100 crystals, our DFT code's and VASP's mean charges of an element differed by 0.01 e in the median, and by about 0.3 e at most, in perchlorates, where our DFT code's match a calculation with all the electrons."}, "notes": ["Sites are numbered by element in the order of the structure's list, and are given only where an element's atoms differ by 0.05 e or more.", "A Bader charge is not an oxidation state: in a salt it's usually smaller, and in an alloy it also counts how the atoms share the space.", "Our own script averages the atoms' charges, and gives any maximum of the density on a bond between two like atoms of a non-metal or metalloid to those atoms.", "Electrons between the atoms, as in an electride, count as an atom's unless the density has a maximum there."], "structure": {"cell": {"a": 3.877, "b": 12.133, "c": 3.987}, "sites": [["Ti", "4i", 0, 0.3451, 0], ["Ga", "2a", 0, 0, 0], ["Al", "2c", 0.5, 0, 0.5], ["Al", "4j", 0, 0.1743, 0.5]], "relaxed_in": "r²SCAN", "starting_structure": "a guess, made by putting other elements into another crystal's structure, and relaxing or resizing it with learned potentials"}, "values": {"mean_charges_e": {"Ti": 0.95, "Ga": -1.19, "Al": -0.24}, "charges_of_unlike_sites_e": {"Al1": -0.07, "Al2": -0.32}, "mean_basin_volumes_Å3": {"Ti": 12.1, "Ga": 20.2, "Al": 16.5}}, "ground_state": {"method": "r²SCAN", "program": "our DFT code", "energy_above_hull_meV_per_atom": 1, "magnetic_order": "none"}, "run_times": {"this_property": ["Our DFT code, r²SCAN single point with Bader charges (6 atoms, 972 k-points): 18 s on 4 vCPUs (AMD EPYC)."]}}